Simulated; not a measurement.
{"material": "Pm-3n W(110) on F-43m BeSe(110)", "family": "metals on semiconductors and insulators", "design": {"substrate": "BeSe", "film": "W Pm-3n", "fit": 1}, "method": "One abrupt interface between two stoichiometric slabs in vacuum, at 0 K, with the film strained to the substrate. Indices are on the axes of each space group's standard setting. Each crystal was relaxed beforehand in r²SCAN+rVV10 in VASP. The learned potential PET-MAD ranked its faces and endings, and with D3 chose the arrangement, and but for magnetic metals and some other magnets set the film's thinning and inner displacements and each slab's far face, which DFT holds as they are. r²SCAN+rVV10 in our DFT code (PAW, 480 eV, dipole correction) relaxed up to 6 Å on each side of the interface, and the same atoms of each slab alone, for up to three pairs of endings. The values are those of the pair with the highest work of separation less the cost of its two cuts, which is the potential's less what the bare slabs gain in DFT. Band edges are those of the unstrained bulk crystals in HSE06, plus any spin–orbit shift from r²SCAN in VASP, lined up by the atoms' potentials in each slab's middle, and followed to the interface along any field there.", "check_against_measurements": {"summary": "The barriers were compared with published measurements on 249 pairs, whatever face was measured and with a pair's two barriers related by its measured gap, and were 0.45 eV off for electrons and 0.53 for holes (root mean square), with the largest misses on wide gaps. Their differences between two substrates under one metal beat predicting none, though for electrons only narrowly without the gaps of over 5 eV, but those between two metals on one substrate didn't: they were 0.44 eV off against 0.38, though 70% of those measured at 0.2 eV or more had the right sign. The works were compared with those of 62 pairs, mostly from liquid drops on ceramics or glass and then raised by 28% (the median by which the solid metals' calculated surface energies exceed their liquids' measured surface tensions), and were 0.76 J/m² too high on average, most of all on nitrides, SiC and diamond, and their differences were worse than predicting none (1.04 against 0.54 J/m²). The dipole is unchecked. Where two metals' barriers were calculated to differ by 0.65 eV or more, the measured difference was typically a third of that, so a ranking of metals is the calculation's, and may not hold in real contacts. The 25 electron barriers that were calculated at 0.6 eV or less, with 1.5 eV or more for holes, were 0.5 eV too low on average. About a fifth of the library was added after this comparison: most of its magnets, ordered alloys and semimetals, every crystal of over 24 atoms, and those with Pr, Nd or a noble gas. Eleven electron barriers with those metals, seven of them Cr's, were then 0.77 eV off, or 0.43 without Cr on BN, which was 2.2 eV too low. Three more were stopped unfinished.", "properties": {"electron barrier": {"bar": "missed, with an error in a change of substrate of 0.63 eV, against a bar of 0.40 and 1.31 for predicting no change", "least_change_taken_as_resolved": "0.65 eV"}, "hole barrier": {"bar": "missed, with an error in a change of substrate of 0.80 eV, against a bar of 0.40 and 1.71 for predicting no change", "least_change_taken_as_resolved": "0.8 eV"}}, "failed": {"a barrier's change between two metals on one substrate": "an error of 0.44 eV, against a bar of 0.40 and 0.38 for predicting no change", "work of separation": "an error in a change of 1.04 J/m², against a bar of 0.45 and 0.54 for predicting no change"}}, "known_limit": "Against measurements of liquid metals on crystals with a gap, this method's works of separation did worse than predicting no change. They are those of ideal, clean faces, and can be many times the measured ones, above all on diamond, SiC and nitrides. Our DFT code often warns that a k-mesh, which is shifted off Γ, lacks the crystal's symmetry. For 107 bulk crystals with that warning, the HSE06 gaps were within 0.1 eV of VASP's. Its effect on the slabs is untested.", "warnings": ["Nothing tests how far the two crystals would react in time, or whether this interface could be grown. Other faces, endings or oxygen contents can give very different values."], "caution": "Some of these results are doubtful; see the notes after them.", "substrate": {"formula": "BeSe", "space_group": "F-43m", "lattice_lengths_A": [5.156, 5.156, 5.156], "face": "(110)", "cells_in_the_ending": 1, "outer_planes_before_relaxing": "BeSe, BeSe at 1.8 Å", "on_the_relaxed_bare_face": "each element's outermost atom lies at a depth of 0.0 Å for Se and 0.5 Å for Be", "hse06_gap_eV": 3.34, "r2scan_rvv10_gap_without_spin_orbit_coupling_eV": 3.06, "spin_orbit_coupling_included": true, "bare_ionisation_energy_eV": 6.39, "bare_electron_affinity_eV": 3.05}, "film": {"formula": "W", "space_group": "Pm-3n", "lattice_lengths_A": [5.037, 5.037, 5.037], "face": "(110)", "cells_in_the_ending": 1, "outer_planes_before_relaxing": "W, W₂ at 0.9 Å, W₂ at 1.8 Å, W₂ at 2.7 Å (the cut goes through a plane of W₂, and leaves it partly filled, with W)", "note": "The lattice lengths are the unstrained crystal's, and the bare levels the strained film's.", "bare_work_function_eV": 4.14}, "fit": "1 cell of W(110) on 2 of BeSe(110), with [001] along [001], in 37.6 Å² and 72 atoms; the film is strained by +2.4% and +2.4% in the plane and −1.6% along its normal", "values": {"electron_barrier_eV": 1.6, "hole_barrier_eV": 1.73, "work_of_separation_J_per_m2": 2.24, "shortest_distance_across_A": 2.41, "interface_dipole_eV": -0.51}, "standard_errors": {"work_of_separation_J_per_m2": 0.08, "electron_barrier_eV": 0.11, "hole_barrier_eV": 0.11, "interface_dipole_eV": 0.19, "shortest_distance_across_A": 0.02}, "definitions": {"electron_barrier_eV": "The substrate's conduction edge less the Fermi level.", "hole_barrier_eV": "The Fermi level less the substrate's valence edge.", "work_of_separation_J_per_m2": "The energy to part the interface into two relaxed slabs, with the film still strained.", "shortest_distance_across_A": "The shortest distance between an atom of the substrate and one of the film.", "interface_dipole_eV": "How far joining raises the film's levels against the substrate's, from where a common vacuum level puts them.", "standard_errors": "Rough allowances for tied endings, a field in a slab, charge in r²SCAN's bands or a semimetal's gap on the k-mesh. They aren't statistical, and leave out the method's own error."}, "search": ["the learned potential PET-MAD, with D3's dispersion, relaxed 32 placings of 2 pairs of endings, and has a work of separation of 2.18 J/m² for this one", "BeSe ends, before relaxing and in one cell of its face, in BeSe, BeSe at 1.8 Å", "W ends, before relaxing and in one cell of its face, in W, W₂ at 0.9 Å, W₂ at 1.8 Å, W₂ at 2.7 Å (the cut goes through a plane of W₂, and leaves it partly filled, with W)"], "other_endings": ["in the same DFT with W ending in W₂, W₂ at 0.9 Å, W₂ at 1.8 Å, W₂ at 2.7 Å, which ranks 0.06 J/m² behind: electron barrier 1.82 eV, hole barrier 1.52 eV, dipole −0.14 eV and work of separation 2.08 J/m², with a bare work function of 4.74 eV for W and W–Be nearest across (its joined cell's furthest atom, of Be, moved 1.87 Å; less sure, for a rearranged joined cell)", "another pair of endings ties with the first, in this ranking or in the potential's alone, so its values could have come first"], "bonding": "shortest distance across 2.41 Å (W–Be, the film's atom first); contacts within 1.17 times their covalent radii and 0.7 Å of both atoms' shortest: W–Be 26.6 per nm² at 2.41–2.94 Å, W–Se 18.6 per nm² at 2.50–3.00 Å", "structure": {"cell_A": [[0.0, 5.156, 0.0], [-7.291, 0.0, 0.0], [0.0, 0.0, 44.8]], "symbols": "Be Se Be Se Be Se Be Se Be Se Be Se Be Se Be Se Be Se Be Se Be Se Be Se Be Se Be Se Be Se Be Se Be Se Be Se Be Se Be Se W W W W W W W W W W W W W W W W W W W W W W W W W W W W W W W W", "substrate_atoms": 40, "positions_from_the_learned_potential_A": [[-1.82, 2.21, 7.41], [-3.64, 1.21, 6.87], [-3.64, 0.01, 8.74], [-1.82, 3.87, 8.81], [-1.82, 2.57, 10.64], [-3.64, 1.28, 10.61], [-3.65, 0.0, 12.44], [-1.82, 3.87, 12.44], [-1.82, 2.58, 14.26], [-3.65, 1.29, 14.26], [-3.65, 0.0, 16.08], [-1.82, 3.87, 16.08], [-1.82, 2.58, 17.9], [-3.65, 1.29, 17.9], [-3.64, 0.02, 19.71], [-1.81, 3.86, 19.71], [-1.89, 2.49, 21.44], [-3.66, 1.24, 21.52], [-4.41, 0.17, 24.61], [-2.27, 3.92, 23.15], [-5.47, 2.21, 7.41], [-7.29, 1.21, 6.87], [-7.29, 0.01, 8.74], [-5.47, 3.87, 8.81], [-5.47, 2.57, 10.64], [-7.29, 1.28, 10.61], [-7.29, 0.0, 12.44], [-5.47, 3.87, 12.44], [-5.47, 2.58, 14.26], [-7.29, 1.29, 14.26], [-7.29, 0.0, 16.08], [-5.47, 3.87, 16.08], [-5.47, 2.58, 17.9], [-7.29, 1.29, 17.9], [-0.02, 5.13, 19.71], [-5.48, 3.9, 19.71], [-5.41, 2.46, 21.33], [-7.25, 1.28, 21.7], [-6.63, 0.34, 23.82], [-5.48, 3.65, 23.38], [-4.36, 0.08, 37.93], [-4.92, 2.66, 37.24], [-7.25, 0.08, 37.08], [-2.49, 1.39, 36.29], [-2.5, 3.96, 36.29], [-7.03, 2.68, 35.74], [-5.24, 0.1, 35.63], [-0.65, 0.1, 34.66], [-4.32, 2.68, 34.68], [-1.52, 2.68, 33.82], [-3.41, 0.1, 33.79], [-6.13, 1.39, 32.96], [-6.13, 3.96, 32.96], [-3.39, 2.68, 32.08], [-1.55, 0.1, 32.08], [-4.29, 0.1, 31.2], [-0.65, 2.68, 31.2], [-5.2, 2.68, 30.31], [-7.03, 0.1, 30.31], [-2.46, 1.39, 29.44], [-2.46, 3.97, 29.44], [-7.05, 2.67, 28.59], [-5.18, 0.1, 28.6], [-0.64, 0.09, 27.71], [-4.27, 2.69, 27.72], [-1.58, 2.68, 26.73], [-3.35, 0.13, 26.8], [-6.09, 1.34, 26.08], [-6.11, 3.94, 26.03], [-3.59, 2.66, 25.11], [-1.45, 0.15, 25.11], [-0.51, 2.56, 24.31]], "relaxed_positions_A": [[-1.82, 2.21, 7.41], [-3.64, 1.21, 6.87], [-3.64, 0.01, 8.74], [-1.82, 3.87, 8.81], [-1.82, 2.57, 10.64], [-3.64, 1.28, 10.61], [-3.65, 0.0, 12.44], [-1.82, 3.87, 12.44], [-1.82, 2.58, 14.26], [-3.65, 1.29, 14.26], [-3.65, 0.0, 16.08], [-1.82, 3.87, 16.08], [-1.82, 2.58, 17.9], [-3.65, 1.29, 17.9], [-3.65, 0.02, 19.73], [-1.82, 3.87, 19.7], [-1.88, 2.48, 21.43], [-3.68, 1.25, 21.54], [-4.38, 0.17, 24.68], [-2.22, 3.91, 23.15], [-5.47, 2.21, 7.41], [-7.29, 1.21, 6.87], [-7.29, 0.01, 8.74], [-5.47, 3.87, 8.81], [-5.47, 2.57, 10.64], [-7.29, 1.28, 10.61], [-7.29, 0.0, 12.44], [-5.47, 3.87, 12.44], [-5.47, 2.58, 14.26], [-7.29, 1.29, 14.26], [-7.29, 0.0, 16.08], [-5.47, 3.87, 16.08], [-5.47, 2.58, 17.9], [-7.29, 1.29, 17.9], [-0.02, 5.14, 19.73], [-5.48, 3.9, 19.7], [-5.43, 2.48, 21.36], [-7.27, 1.28, 21.69], [-6.63, 0.34, 23.88], [-5.48, 3.67, 23.41], [-4.34, 0.06, 37.98], [-4.9, 2.64, 37.28], [-7.23, 0.05, 37.13], [-2.48, 1.37, 36.34], [-2.48, 3.94, 36.34], [-7.01, 2.66, 35.78], [-5.22, 0.07, 35.67], [-0.63, 0.08, 34.71], [-4.3, 2.65, 34.72], [-1.5, 2.66, 33.86], [-3.39, 0.08, 33.84], [-6.11, 1.37, 33.01], [-6.11, 3.94, 33.01], [-3.37, 2.66, 32.13], [-1.53, 0.08, 32.13], [-4.27, 0.08, 31.24], [-0.63, 2.66, 31.24], [-5.18, 2.66, 30.36], [-7.01, 0.08, 30.36], [-2.45, 1.39, 29.49], [-2.45, 3.96, 29.49], [-7.04, 2.67, 28.63], [-5.18, 0.1, 28.64], [-0.63, 0.07, 27.75], [-4.25, 2.69, 27.76], [-1.56, 2.63, 26.79], [-3.35, 0.1, 26.85], [-6.08, 1.33, 26.1], [-6.12, 3.91, 26.07], [-3.58, 2.71, 25.15], [-1.48, 0.13, 25.17], [-0.54, 2.52, 24.37]], "largest_force_eV_per_A": 0.036}, "notes_on_the_results": {"warnings": ["The joined cell has rearranged, moving an atom of Be in BeSe by 1.5 Å, and another search could end elsewhere.", "The crystals have begun to react or mix, and the values include that. These atoms have lost at least half of their shortest bonds to their own crystal, and are bonded to the other: 1 Be of BeSe (from Se to W) and 1 Se of BeSe (from Be to W)."]}, "run_times": ["structure search with the learned potential PET-MAD and D3 (72 atoms): 179 s on 16 vCPUs (Intel Xeon).", "r²SCAN+rVV10 potentials and edges of a bulk crystal in our DFT code (2 atoms): 5 s on 16 vCPUs (Intel Xeon).", "HSE06 band edges of a bulk crystal in our DFT code (2 atoms): 9 s on 16 vCPUs (AMD EPYC).", "r²SCAN+rVV10 relaxation of a slab in our DFT code, 5 runs (32 to 72 atoms): 62 to 228 s each on 16 vCPUs (AMD EPYC, Intel Xeon).", "r²SCAN+rVV10 single point of a slab in our DFT code, 5 runs (32 to 72 atoms): 38 to 283 s each on 16 vCPUs (Intel Xeon)."]}